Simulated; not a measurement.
{"subject": "Diffusion of B as an interstitial along the Σ3 (112)[1-10] symmetric tilt boundary of RhAl (CsCl type)", "series": ["Interstitials diffusing along the Σ3 (112)[1-10] symmetric tilt boundary of RhAl (CsCl type), in which the moving element changes", "Diffusion of B as an interstitial along grain boundaries of RhAl (CsCl type), in which the boundary changes"], "method": "Plane-wave PAW r²SCAN, at a cutoff of 450 eV, with no spin–orbit coupling, zero-point energy, tunnelling or entropy. The periodic cell has 192 sites and one defect, 9.9 Å from its images. Its size is fixed, as are the atoms at its second boundary, 14.8 Å away. The perfect crystal's cell has 128 sites, and meshes that are about as dense. The perfect crystal's lowest form was also relaxed in r²SCAN in a cell of 432 sites. That changes its lowest energy by -0.13 eV in r²SCAN, and the segregation energies count from there. PBEsol and RPBE take r²SCAN's change. The perfect crystal's barriers are still the smaller cell's. A learned potential proposed the defect's forms and the hops between them, some of several atoms at once, within about 4.5 Å of the boundary. An optimiser of ours then relaxed on r²SCAN's forces the forms that might be lowest, and the forms and saddles of the lowest routes, aiming at 0.03 eV/Å, on 4 k-points and with a Gaussian smearing of 0.25 eV. Those runs had no spin. Hops in which atoms pass from site to site in a ring round the cell, or that take an antisite about half its width from the rest of the defect, were left out. Each relaxed hop was traced from end to end, in steps that move no atom by more than about 1 Å, so a short one may have no points but its ends and its top. No frequencies were calculated. Each energy is a single point on 22 k-points, with a search for lower electronic states, extrapolated from a smearing of 0.15 eV. There the program solves a few k-points and interpolates to the rest, and the search's trials take a coarser mesh. The other methods are such single points on r²SCAN's deciding structures, on 22 k-points, scaled to their own volume of RhAl: PBEsol (360 eV, lengths × 0.9977) and RPBE (360 eV, lengths × 1.0142). Lengths, charges and moments are r²SCAN's. A route is a chain of hops that carries B on without end, at least partly along the named direction, and its migration barrier is its highest point over that defect's lowest form. Each migration barrier counts from the lowest state in its own cell, so where the boundary binds the mover it can have a higher one than the crystal and still carry more.", "known_errors": "In random cases without a gap, a second search, twice as hard and on another potential, changed the easiest direction's value by 0.03 eV on average (2% of the mean value), and by over 0.1 eV in 4 of 32, and the other direction's by 0.02 eV on average (1% of the mean value), and by over 0.1 eV in 3 of 32. In tests, mostly of metals' grain boundaries, a new search in a cell of about twice the area changed the easiest direction's value by 0.15 eV on average (8% of the mean value), and by over 0.1 eV in 7 of 12, and the other direction's by 0.13 eV on average (6% of the mean value), and by over 0.1 eV in 3 of 11. One ordered boundary or interface at 0 K isn't a real one, which is more disordered and has many routes. ", "lab_check": "Too few measurements could be compared to pass or fail our migration barriers in conducting compounds. The mean error of r²SCAN was 1.56 eV for 3 loosely measured activation energies of guests in films of TiN (205% of their size, with all of ours too high). Such measurements disagree widely, and a film may have open gaps between its grains.", "clean_boundary": {"method": "r²SCAN", "crystal": "CsCl type", "sigma": 3, "disorientation_deg": 60.0, "energy_J_m2": 0.646, "excess_volume_A": 0.18, "work_of_separation_J_m2": 3.93, "roomiest_hole_radius_A": 1.9, "roomiest_hole_radius_in_the_bulk_A": 1.67, "repeat_in_coincidence_cells": 1, "found_by": "A search of 1,212 trials on interatomic potentials, ranked by the learned PET-MAD, varied the grains' slide, the boundary's number of atoms and its repeat, at the crystal's composition. r²SCAN relaxed the lowest candidates, and this is the lowest of those that ended soundly, or the simplest that ties with it."}, "in_the_perfect_crystal": [{"defect": "B as an interstitial", "searched": {"PET-MAD": {"starts": 23, "forms": 2, "paths": 13}, "r²SCAN": {"forms": 2, "paths": 1}}, "forms": [{"form": "A", "B": {"neighbours_A": {"Rh": [1.83, 1.83], "Al": [2.2, 2.2, 2.2, 2.2]}, "next_atom_beyond_those_A": 3.32, "Voronoi_volume_A3": 8.9, "Bader_charge_e": -0.87}, "over_the_lowest_form_eV": {"r²SCAN": 0.0}}, {"form": "B", "B": {"neighbours_A": {"Al": [1.94, 1.94], "Rh": [2.1, 2.1, 2.1, 2.1]}, "next_atom_beyond_those_A": 3.35, "Voronoi_volume_A3": 8.6, "Bader_charge_e": -1.17, "moment_muB": 0.24}, "over_the_lowest_form_eV": {"r²SCAN": 0.37}}], "main_hops": [{"hop": 1, "between_forms": ["B", "A"], "atoms_that_move_A": [["B", 1.49]], "B_at_the_top": {"neighbours_A": {"Al": [1.97, 1.98], "Rh": [1.99, 1.99, 2.36, 2.38]}, "next_atom_beyond_those_A": 2.83, "Voronoi_volume_A3": 9.1, "Bader_charge_e": -1.05, "moment_muB": 0.22}, "top_over_its_two_ends_eV": {"r²SCAN": [0.28, 0.65]}, "top_over_the_lowest_form_eV": {"r²SCAN": 0.65}}], "lowest_route_in_any_direction": {"hops_in_a_repeat": 2, "repeat_A": 2.98, "highest_hop": 1, "migration_barrier_eV": {"r²SCAN": 0.65, "PBEsol": 0.56, "RPBE": 0.59}}}], "at_the_boundary": [{"defect": "B as an interstitial", "searched": {"PET-MAD": {"starts": 80, "forms": 21, "paths": 183}, "r²SCAN": {"forms": 5, "paths": 5, "further_tops_looked_at": 26}}, "forms": [{"form": "A", "B": {"height_A": 0.0, "neighbours_A": {"Rh": [1.96, 1.96, 2.11, 2.13], "Al": [2.09, 2.09]}, "next_atom_beyond_those_A": 3.04, "Voronoi_volume_A3": 8.7, "Bader_charge_e": -0.7}, "over_the_lowest_form_eV": {"r²SCAN": 0.0}}, {"form": "B", "B": {"height_A": 0.0, "neighbours_A": {"Rh": [1.95, 1.96], "Al": [2.06, 2.06, 2.28, 2.29]}, "next_atom_beyond_those_A": 3.18, "Voronoi_volume_A3": 9.2, "Bader_charge_e": -1.51}, "over_the_lowest_form_eV": {"r²SCAN": 0.33}}, {"form": "C", "B": {"height_A": 1.18, "neighbours_A": {"Al": [2.0, 2.01], "Rh": [2.03, 2.03, 2.05, 2.16]}, "next_atom_beyond_those_A": 3.34, "Voronoi_volume_A3": 8.6, "Bader_charge_e": -0.93}, "over_the_lowest_form_eV": {"r²SCAN": 1.32}}, {"form": "D", "B": {"height_A": 1.16, "neighbours_A": {"Rh": [1.86, 1.87], "Al": [2.17, 2.23, 2.24, 2.28]}, "next_atom_beyond_those_A": 3.24, "Voronoi_volume_A3": 9.3, "Bader_charge_e": -0.94}, "over_the_lowest_form_eV": {"r²SCAN": 1.4}}], "main_hops": [{"hop": 1, "between_forms": ["A", "C"], "atoms_that_move_A": [["B", 2.66]], "B_at_the_top": {"height_A": 0.98, "neighbours_A": {"Rh": [1.96, 2.0, 2.23, 2.44], "Al": [2.02, 2.05]}, "next_atom_beyond_those_A": 2.84, "Voronoi_volume_A3": 9.4, "Bader_charge_e": -0.82}, "top_over_its_two_ends_eV": {"r²SCAN": [1.39, 0.08]}, "top_over_the_lowest_form_eV": {"r²SCAN": 1.39}}, {"hop": 2, "between_forms": ["A", "D"], "atoms_that_move_A": [["B", 2.75]], "B_at_the_top": {"height_A": 1.08, "neighbours_A": {"Rh": [1.9, 2.07, 2.15], "Al": [2.02, 2.14]}, "next_atom_beyond_those_A": 2.75, "Voronoi_volume_A3": 9.9, "Bader_charge_e": -0.57}, "top_over_its_two_ends_eV": {"r²SCAN": [1.51, 0.11]}, "top_over_the_lowest_form_eV": {"r²SCAN": 1.51}}, {"hop": 3, "between_forms": ["B", "D"], "atoms_that_move_A": [["B", 2.72]], "B_at_the_top": {"height_A": 0.88, "neighbours_A": {"Rh": [1.98, 2.01, 2.05], "Al": [2.03, 2.04]}, "next_atom_beyond_those_A": 2.63, "Voronoi_volume_A3": 9.4, "Bader_charge_e": -0.86}, "top_over_its_two_ends_eV": {"r²SCAN": [1.32, 0.24]}, "top_over_the_lowest_form_eV": {"r²SCAN": 1.64}}, {"hop": 4, "between_forms": ["A", "B"], "atoms_that_move_A": [["B", 2.47]], "B_at_the_top": {"height_A": 0.0, "neighbours_A": {"Rh": [1.81, 1.81]}, "next_atom_beyond_those_A": 2.31, "Voronoi_volume_A3": 10.6, "Bader_charge_e": 0.36}, "top_over_its_two_ends_eV": {"r²SCAN": [1.68, 1.35]}, "top_over_the_lowest_form_eV": {"r²SCAN": 1.68}}], "lowest_route_along_[1-10]": {"hops_in_a_repeat": 2, "repeat_A": {"[1-10]": 4.21, "[11-1]": 0.0}, "highest_hop": 1, "migration_barrier_eV": {"r²SCAN": 1.39, "PBEsol": 1.42, "RPBE": 1.29}}, "lowest_route_along_[11-1]": {"hops_in_a_repeat": 3, "repeat_A": {"[1-10]": 4.21, "[11-1]": 5.16}, "highest_hop": 4, "migration_barrier_eV": {"r²SCAN": 1.68, "PBEsol": 1.73, "RPBE": 1.55}}}], "result": {"in the perfect crystal": {"migration_barrier_eV": {"r²SCAN": 0.65, "PBEsol": 0.56, "RPBE": 0.59}}, "along [1-10]": {"migration_barrier_eV": {"r²SCAN": 1.39, "PBEsol": 1.42, "RPBE": 1.29}}, "along [11-1]": {"migration_barrier_eV": {"r²SCAN": 1.68, "PBEsol": 1.73, "RPBE": 1.55}}, "segregation_energy_eV_negative_if_bound": {"r²SCAN": -2.22, "PBEsol": -2.22, "RPBE": -1.99}, "easiest_top_over_the_lowest_state_in_the_perfect_crystal_eV": {"r²SCAN": -0.83, "PBEsol": -0.8, "RPBE": -0.7}, "easiest_direction_less_the_perfect_crystal_eV": {"r²SCAN": 0.75, "PBEsol": 0.86, "RPBE": 0.7}, "agreement": "The methods agree on the sign. In r²SCAN, PBEsol and RPBE the migration barrier is higher along the boundary. They span 0.16 eV, or 19% of the largest.", "with_the_segregation_energy_counted": {"about": "That difference plus the segregation energy is the change in the activation energy of the flux that this defect carries, while it's dilute and in equilibrium with the perfect crystal. A strongly bound one soon fills its sites, and then gains less. Another defect may carry more.", "easiest_direction_less_the_perfect_crystal_eV": {"r²SCAN": -1.47, "PBEsol": -1.36, "RPBE": -1.29}, "agreement": "The methods agree on the sign. In r²SCAN, PBEsol and RPBE that flux has a lower activation energy along the boundary. They span 0.18 eV, or 12% of the largest."}, "log10_rates": {"about": "The common logarithm of (kT/h) exp(−E/kT), per second, with that migration barrier as E. The prefactor is assumed, and entropies and correlation are left out, so it may be off by a few powers of ten. It's for a defect that is already there.", "at_100_C": {"easiest direction": {"r²SCAN": -5.9, "PBEsol": -6.3, "RPBE": -4.5, "spread": 1.8}, "perfect crystal": {"r²SCAN": 4.1, "PBEsol": 5.3, "RPBE": 4.9, "spread": 1.2}}, "at_400_C": {"easiest direction": {"r²SCAN": 2.7, "PBEsol": 2.5, "RPBE": 3.5, "spread": 1.0}, "perfect crystal": {"r²SCAN": 8.3, "PBEsol": 9.0, "RPBE": 8.7, "spread": 0.7}}}}, "structures": {"of": "B as an interstitial, at the boundary, relaxed in r²SCAN", "cell_A": [[8.4246, 5.159, 0.0], [-8.4246, 5.159, 0.0], [0.0, 0.0, 29.5467]], "boundary_at_z_A": 14.77, "symbols": "Al Rh Al Rh Rh Al Al Rh Al Rh Rh Al Al Rh Al Rh Rh Al Al Rh Al Rh Rh Al Al Rh Al Rh Al Rh Al Rh Al Rh Rh Al Rh Al Rh Al Rh Al Rh Al Al Rh Al Rh Al Rh Al Rh Al Rh Al Rh Al Rh Rh Al Rh Al Rh Al Rh Al Al Rh Al Rh Al Rh Al Rh Al Rh Rh Al Rh Al Rh Al Rh Al Rh Al Al Rh Al Rh Al Rh Al Rh Al Rh Al Rh Al Rh Rh Al Rh Al Rh Al Rh Al Al Rh Al Rh Al Rh Al Rh Al Rh Rh Al Rh Al Rh Al Rh Al Rh Al Al Rh Al Rh Al Rh Al Rh Al Rh Al Rh Al Rh Rh Al Rh Al Rh Al Rh Al Al Rh Al Rh Al Rh Al Rh Al Rh Rh Al Rh Al Rh Al Rh Al Rh Al Al Rh Al Rh Al Rh Al Rh Al Rh Al Rh Al Rh Rh Al Rh Al Rh Al Rh Al B", "lowest_form_A": [[-2.11, 5.2, 0.0], [-2.11, 7.79, 0.0], [-4.21, 6.93, 1.34], [-4.21, 9.49, 1.37], [-4.21, 9.49, 28.17], [-4.21, 6.93, 28.21], [2.11, 0.04, 0.0], [2.11, 2.63, 0.0], [0.0, 1.77, 1.34], [0.0, 4.33, 1.37], [0.0, 4.33, 28.17], [0.0, 1.77, 28.21], [2.11, 5.2, 0.0], [2.11, 7.79, 0.0], [0.0, 6.93, 1.34], [0.0, 9.49, 1.37], [0.0, 9.49, 28.17], [0.0, 6.93, 28.21], [6.32, 5.2, 0.0], [6.32, 7.79, 0.0], [4.21, 6.93, 1.34], [4.21, 9.49, 1.37], [4.21, 9.49, 28.17], [4.21, 6.93, 28.21], [-2.1, 8.62, 2.47], [-2.1, 6.05, 2.5], [-4.21, 5.18, 3.72], [-4.21, 7.75, 3.76], [-2.1, 6.89, 4.93], [-2.1, 9.47, 4.94], [-4.21, 8.61, 6.15], [-4.21, 6.02, 6.16], [-2.1, 5.16, 7.37], [-2.1, 7.74, 7.37], [-4.21, 9.46, 8.56], [-4.21, 6.87, 8.58], [-2.1, 6.02, 9.8], [-2.1, 8.6, 9.8], [-4.2, 7.73, 10.97], [-4.2, 10.29, 10.95], [-2.1, 9.42, 12.24], [-2.09, 6.86, 12.28], [-4.2, 6.02, 13.38], [-4.2, 8.53, 13.43], [-2.05, 10.23, 14.77], [-2.08, 7.7, 14.77], [-4.2, 8.53, 16.12], [-4.2, 6.02, 16.17], [-2.09, 6.86, 17.27], [-2.1, 9.42, 17.31], [-4.21, 10.29, 18.6], [-4.2, 7.74, 18.57], [-2.1, 8.6, 19.74], [-2.1, 6.02, 19.75], [-4.21, 6.88, 20.97], [-4.21, 9.46, 20.99], [-2.1, 5.16, 22.18], [-2.1, 7.74, 22.18], [-4.21, 6.02, 23.38], [-4.21, 8.61, 23.4], [-2.1, 9.47, 24.61], [-2.1, 6.89, 24.62], [-4.21, 7.75, 25.78], [-4.21, 5.18, 25.83], [-2.1, 6.05, 27.04], [-2.1, 8.62, 27.07], [2.11, 3.46, 2.47], [2.11, 0.9, 2.5], [0.0, 0.02, 3.72], [0.0, 2.59, 3.77], [2.11, 1.73, 4.93], [2.11, 4.31, 4.94], [0.0, 3.45, 6.16], [0.0, 0.86, 6.16], [2.11, 0.0, 7.37], [2.11, 2.58, 7.36], [0.01, 4.3, 8.58], [0.01, 1.72, 8.58], [2.11, 0.86, 9.8], [2.11, 3.44, 9.8], [0.01, 2.58, 10.97], [0.02, 5.15, 11.02], [2.12, 4.26, 12.24], [2.11, 1.7, 12.27], [-0.0, 0.83, 13.38], [0.02, 3.39, 13.41], [2.07, 5.07, 14.77], [2.11, 2.53, 14.77], [0.02, 3.39, 16.13], [-0.0, 0.84, 16.16], [2.11, 1.7, 17.27], [2.12, 4.26, 17.31], [0.02, 5.15, 18.52], [0.01, 2.58, 18.57], [2.11, 3.44, 19.74], [2.11, 0.86, 19.75], [0.01, 1.72, 20.97], [0.01, 4.3, 20.97], [2.11, 0.0, 22.18], [2.11, 2.58, 22.18], [0.0, 0.86, 23.38], [0.0, 3.45, 23.39], [2.11, 4.31, 24.61], [2.11, 1.73, 24.62], [0.0, 2.59, 25.78], [0.0, 0.02, 25.83], [2.11, 0.9, 27.04], [2.11, 3.46, 27.07], [2.11, 8.62, 2.48], [2.11, 6.06, 2.5], [0.0, 5.18, 3.72], [0.0, 7.75, 3.77], [2.11, 6.89, 4.93], [2.11, 9.47, 4.94], [0.0, 8.61, 6.16], [0.0, 6.02, 6.16], [2.11, 5.16, 7.36], [2.11, 7.74, 7.37], [0.0, 9.46, 8.58], [0.0, 6.88, 8.58], [2.11, 6.01, 9.79], [2.11, 8.6, 9.8], [0.01, 7.74, 10.98], [-0.0, 10.31, 11.02], [2.09, 9.43, 12.24], [2.1, 6.86, 12.24], [0.02, 6.0, 13.38], [0.0, 8.55, 13.42], [2.1, 10.29, 14.77], [2.17, 7.66, 14.77], [0.0, 8.55, 16.13], [0.02, 6.0, 16.16], [2.1, 6.86, 17.3], [2.09, 9.43, 17.31], [-0.0, 10.31, 18.52], [0.01, 7.74, 18.57], [2.11, 8.6, 19.74], [2.11, 6.01, 19.76], [0.0, 6.88, 20.97], [0.0, 9.46, 20.97], [2.11, 5.16, 22.18], [2.11, 7.74, 22.18], [0.0, 6.02, 23.38], [0.0, 8.61, 23.39], [2.11, 9.47, 24.6], [2.11, 6.89, 24.62], [0.0, 7.75, 25.78], [0.0, 5.18, 25.83], [2.11, 6.06, 27.04], [2.11, 8.62, 27.07], [6.32, 8.62, 2.48], [6.32, 6.06, 2.5], [4.21, 5.18, 3.72], [4.21, 7.75, 3.77], [6.32, 6.89, 4.93], [6.32, 9.47, 4.94], [4.22, 8.61, 6.16], [4.22, 6.02, 6.16], [6.32, 5.16, 7.36], [6.32, 7.74, 7.37], [4.22, 9.46, 8.58], [4.22, 6.88, 8.57], [6.32, 6.01, 9.79], [6.33, 8.6, 9.8], [4.22, 7.73, 10.98], [4.22, 10.32, 11.01], [6.35, 9.43, 12.24], [6.34, 6.86, 12.24], [4.22, 5.92, 13.32], [4.22, 8.72, 13.29], [6.34, 10.29, 14.77], [6.32, 7.67, 14.77], [4.22, 8.72, 16.26], [4.21, 5.92, 16.22], [6.34, 6.86, 17.3], [6.35, 9.43, 17.31], [4.22, 10.33, 18.54], [4.22, 7.73, 18.57], [6.33, 8.6, 19.74], [6.32, 6.02, 19.76], [4.22, 6.88, 20.98], [4.22, 9.46, 20.97], [6.32, 5.16, 22.18], [6.32, 7.74, 22.18], [4.22, 6.02, 23.39], [4.22, 8.61, 23.39], [6.32, 9.47, 24.6], [6.32, 6.89, 24.62], [4.21, 7.75, 25.78], [4.21, 5.18, 25.83], [6.32, 6.06, 27.04], [6.32, 8.62, 27.07], [4.25, 7.24, 14.77]], "top_of_the_easiest_route_A": [[-2.11, 5.2, 0.0], [-2.11, 7.79, 0.0], [-4.21, 6.93, 1.34], [-4.21, 9.49, 1.37], [-4.21, 9.49, 28.17], [-4.21, 6.93, 28.21], [2.11, 0.04, 0.0], [2.11, 2.63, 0.0], [0.0, 1.77, 1.34], [0.0, 4.33, 1.37], [0.0, 4.33, 28.17], [0.0, 1.77, 28.21], [2.11, 5.2, 0.0], [2.11, 7.79, 0.0], [0.0, 6.93, 1.34], [0.0, 9.49, 1.37], [0.0, 9.49, 28.17], [0.0, 6.93, 28.21], [6.32, 5.2, 0.0], [6.32, 7.79, 0.0], [4.21, 6.93, 1.34], [4.21, 9.49, 1.37], [4.21, 9.49, 28.17], [4.21, 6.93, 28.21], [-2.1, 8.61, 2.47], [-2.1, 6.05, 2.5], [-4.2, 5.17, 3.72], [-4.2, 7.74, 3.76], [-2.08, 6.87, 4.92], [-2.08, 9.46, 4.94], [-4.18, 8.59, 6.16], [-4.18, 6.0, 6.16], [-2.07, 5.14, 7.36], [-2.07, 7.72, 7.35], [-4.17, 9.44, 8.57], [-4.17, 6.85, 8.57], [-2.06, 5.98, 9.78], [-2.05, 8.55, 9.76], [-4.16, 7.7, 10.96], [-4.16, 10.28, 11.04], [-2.04, 9.35, 12.13], [-2.06, 6.8, 12.25], [-4.18, 5.95, 13.38], [-4.16, 8.5, 13.4], [-1.85, 9.97, 14.44], [-2.07, 7.6, 14.73], [-4.24, 8.54, 16.1], [-4.24, 5.99, 16.15], [-2.14, 6.9, 17.25], [-2.19, 9.47, 17.26], [-4.27, 10.3, 18.59], [-4.25, 7.75, 18.55], [-2.15, 8.62, 19.73], [-2.14, 6.05, 19.75], [-4.24, 6.9, 20.96], [-4.24, 9.48, 20.99], [-2.13, 5.19, 22.18], [-2.13, 7.76, 22.18], [-4.24, 6.04, 23.38], [-4.23, 8.62, 23.4], [-2.12, 9.48, 24.62], [-2.12, 6.9, 24.62], [-4.22, 7.76, 25.78], [-4.22, 5.19, 25.83], [-2.11, 6.06, 27.04], [-2.11, 8.62, 27.08], [2.11, 3.46, 2.47], [2.11, 0.89, 2.5], [0.02, 0.01, 3.72], [0.02, 2.58, 3.76], [2.13, 1.72, 4.93], [2.13, 4.3, 4.94], [0.03, 3.43, 6.16], [0.03, 0.85, 6.16], [2.14, -0.02, 7.36], [2.14, 2.56, 7.36], [0.04, 4.28, 8.57], [0.04, 1.69, 8.57], [2.16, 0.82, 9.78], [2.16, 3.42, 9.8], [0.06, 2.55, 10.96], [0.06, 5.12, 11.02], [2.18, 4.26, 12.25], [2.18, 1.68, 12.25], [0.09, 0.8, 13.32], [0.1, 3.37, 13.38], [2.14, 5.12, 14.78], [2.17, 2.54, 14.75], [0.0, 3.44, 16.1], [-0.26, 0.89, 16.15], [2.04, 1.72, 17.22], [2.05, 4.27, 17.31], [-0.03, 5.18, 18.52], [-0.02, 2.61, 18.59], [2.08, 3.46, 19.75], [2.07, 0.88, 19.73], [-0.02, 1.74, 20.98], [-0.03, 4.33, 20.97], [2.08, 0.03, 22.17], [2.08, 2.6, 22.18], [-0.02, 0.88, 23.39], [-0.02, 3.47, 23.39], [2.09, 4.33, 24.61], [2.09, 1.74, 24.62], [-0.01, 2.6, 25.78], [-0.01, 0.03, 25.83], [2.1, 0.9, 27.04], [2.1, 3.47, 27.07], [2.11, 8.61, 2.47], [2.11, 6.05, 2.5], [0.02, 5.17, 3.72], [0.02, 7.74, 3.76], [2.13, 6.87, 4.93], [2.13, 9.46, 4.94], [0.03, 8.59, 6.15], [0.03, 6.0, 6.16], [2.14, 5.14, 7.37], [2.14, 7.72, 7.36], [0.05, 9.44, 8.56], [0.05, 6.85, 8.57], [2.16, 5.98, 9.8], [2.16, 8.56, 9.8], [0.06, 7.69, 10.96], [0.07, 10.27, 10.99], [2.17, 9.38, 12.22], [2.19, 6.82, 12.3], [0.05, 5.95, 13.39], [0.11, 8.47, 13.38], [2.1, 10.28, 14.76], [2.15, 7.71, 14.78], [-0.02, 8.56, 16.1], [-0.02, 6.01, 16.16], [2.02, 6.91, 17.3], [2.04, 9.48, 17.27], [-0.05, 10.34, 18.51], [-0.06, 7.78, 18.56], [2.05, 8.64, 19.74], [2.06, 6.05, 19.76], [-0.04, 6.91, 20.97], [-0.03, 9.49, 20.97], [2.08, 5.19, 22.18], [2.08, 7.77, 22.18], [-0.02, 6.04, 23.39], [-0.02, 8.63, 23.39], [2.09, 9.49, 24.6], [2.09, 6.9, 24.62], [-0.01, 7.76, 25.78], [-0.01, 5.19, 25.83], [2.1, 6.06, 27.04], [2.1, 8.62, 27.07], [6.32, 8.61, 2.47], [6.32, 6.05, 2.5], [4.23, 5.17, 3.72], [4.23, 7.74, 3.76], [6.34, 6.87, 4.93], [6.34, 9.46, 4.94], [4.24, 8.59, 6.16], [4.24, 6.0, 6.16], [6.35, 5.14, 7.36], [6.36, 7.72, 7.36], [4.25, 9.43, 8.57], [4.25, 6.85, 8.58], [6.37, 5.98, 9.77], [6.37, 8.57, 9.8], [4.27, 7.69, 10.98], [4.26, 10.28, 11.01], [6.37, 9.41, 12.2], [6.39, 6.83, 12.21], [4.36, 5.94, 13.45], [4.25, 8.53, 13.4], [6.33, 10.26, 14.76], [6.45, 7.77, 14.58], [4.21, 8.56, 16.12], [4.12, 6.0, 16.31], [6.28, 7.01, 17.62], [6.29, 9.48, 17.3], [4.17, 10.34, 18.51], [4.14, 7.78, 18.6], [6.28, 8.66, 19.78], [6.28, 6.02, 19.83], [4.17, 6.91, 20.99], [4.18, 9.49, 20.97], [6.29, 5.17, 22.22], [6.29, 7.77, 22.2], [4.19, 6.04, 23.39], [4.19, 8.63, 23.39], [6.3, 9.49, 24.61], [6.3, 6.9, 24.62], [4.2, 7.76, 25.78], [4.2, 5.19, 25.83], [6.31, 6.06, 27.05], [6.31, 8.63, 27.07], [5.98, 6.22, 15.76]]}, "run_times": ["search for forms and paths on the learned potential PET-MAD (193 atoms): 1,858 s on 16 vCPUs (AMD EPYC).", "r²SCAN relaxations of forms, paths and saddles in the DFT code, 11 runs (193 atoms): 12 to 141 s each on one H100.", "force constants on the learned potential PET-MAD, from which DFT's optimiser starts, 6 runs (193 atoms): 42 to 170 s each on 8 vCPUs (AMD EPYC, Intel Xeon).", "search for forms and paths on the learned potential PET-MAD, 12 runs (129 to 193 atoms): 3 to 2,148 s each on 8 vCPUs (AMD EPYC, Intel Xeon).", "r²SCAN single point, with a search for lower electronic states, in the DFT code, 14 runs (129 to 433 atoms): 29 to 142 s each on one H100.", "PBEsol stresses of the perfect crystal, for its lattice, in the DFT code (2 atoms): 10 s on 16 vCPUs (AMD EPYC).", "PBEsol single point, with a search for lower electronic states, in the DFT code, 6 runs (129 to 193 atoms): 19 to 24 s each on one H100.", "RPBE stresses of the perfect crystal, for its lattice, in the DFT code (2 atoms): 8 s on 16 vCPUs (AMD EPYC).", "RPBE single point, with a search for lower electronic states, in the DFT code, 6 runs (129 to 193 atoms): 20 to 32 s each on one H100.", "r²SCAN single point, with a search for lower electronic states, in the DFT code, 2 runs (128 to 192 atoms): 207 to 923 s each on 16 vCPUs (AMD EPYC).", "PBEsol single point, with a search for lower electronic states, in the DFT code, 2 runs (128 to 192 atoms): 87 to 437 s each on 16 vCPUs (AMD EPYC).", "RPBE single point, with a search for lower electronic states, in the DFT code, 2 runs (128 to 192 atoms): 80 to 378 s each on 16 vCPUs (AMD EPYC).", "r²SCAN relaxations of forms, paths and saddles in the DFT code, 3 runs (129 atoms): 247 to 603 s each on 8 vCPUs (AMD EPYC, AMD EPYC 9755, Intel Xeon 6975P-C).", "r²SCAN relaxation (129 atoms): 87 s on 8 vCPUs (AMD EPYC).", "r²SCAN relaxation (433 atoms): 17 s on one H100."]}